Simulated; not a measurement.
{"formula": "FrZn2F6", "space_group": "P-31m", "property": "magnetic ground state among collinear orders", "method": {"name": "r²SCAN", "program": "dft", "known_error": "On oxides and halides that come out as metals without a U in our tests, it told rightly whether a magnet has a net moment or is an antiferromagnet in 25 of 44, and gave moments to 32 of 38 that have no magnetic order."}, "notes": ["The moments are spins alone, and a site's is that within a sphere whose radius is about 0.4 of its atom's shortest bond.", "The values with spin–orbit coupling rest on a further run, with no atom moved and the spins started along c. All the others leave it out.", "Nearly all the compounds of Fr from which the hull is built are copies of like elements' compounds, so a missing competing phase is likelier than usual.", "Without a U, r²SCAN can turn an insulating oxide or halide with moments into a metal.", "r²SCAN can give a metal moments that are too large, or that the real one lacks, and can choose the wrong order."], "caution": "Some of these results are doubtful; see the notes after them.", "structure": {"cell": {"a": 5.318, "c": 6.684}, "sites": [["Fr", "1a", 0, 0, 0], ["Zn", "2d", "1/3", "2/3", 0.5], ["F", "6k", 0.3956, 0, 0.3329]], "relaxed_in": "r²SCAN", "starting_structure": "a guess, made by putting other elements into another crystal's structure, with its cell estimated from like compounds, by learned potentials and a fit to DFT's volumes"}, "values": {"magnetic_order": "ferromagnetic", "kind_of_order_is_decided_in_this_method": false, "net_moment_μB_per_formula_unit": 1.0, "magnetisation_T": 0.071, "site_moments_μB": {"Zn": 0.16, "F": 0.12}, "spin_polarisation_at_fermi_level_percent": -100, "whole_band_gap_of_the_insulating_spin_eV": 6.27, "with_spin_orbit": {"sizes_of_spin_moments_μB": {"Zn": 0.16}, "net_spin_moment_μB_per_formula_unit": 0.99}, "without_it_on_the_same_k_points": {"sizes_of_spin_moments_μB": {"Zn": 0.16}, "net_spin_moment_μB_per_formula_unit": 1.0}, "list_of_orders": [{"order": "parallel spins", "energy_meV_per_magnetic_atom": 0}, {"order": "spins opposed in all of the Zn–Zn pairs at 6.68 Å", "energy_meV_per_magnetic_atom": 0.2}, {"order": "no moments", "energy_meV_per_magnetic_atom": 59}]}, "ground_state": {"method": "r²SCAN", "program": "dft", "energy_above_hull_meV_per_atom": 21}, "notes_on_the_results": {"notes": ["By their coarse meshes of k-points, the list's energies can be several meV off.", "The polarisation is averaged over about 0.1 eV, and is negative since it favours the minority spin.", "The magnetic order is undecided, since the lowest states are too close to rank with confidence. One of them has opposed spins and no net moment, and the values are for another.", "This is the lowest state found from 12 collinear starts. The list's distances and energies, per Zn, are from rougher runs with fewer k-points, on the structure relaxed from parallel spins. With the full k-points, and relaxed only where that promised a gain, the best other state lies 0.2 meV per Zn higher.", "The Zn ions lie on a symmetry axis and, by a rough count from the net moment, may have their d level partly filled. Uniform strains that split it led to no clearly lower state, but no run started from a Jahn–Teller distortion that alternates from ion to ion. So r²SCAN could have missed a gap that needs such a distortion, or an order of the orbitals or charges.", "It is a half-metal, with its gap in the majority spin."]}}